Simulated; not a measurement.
{"series": "Adsorption of InMe3 on H-ended Si", "what_changes": "the face", "about": "These values are gathered from the members' own records, and the series may have further members that aren't given here. A pair of members is compared in the methods that have both. The methods disagree on it if two put it in opposite orders, each by more than any stated margin, and it's otherwise too close to tell if one is within that margin. Signs are counted likewise. A percentage is null where the mean size is within the margin. Agreement between methods doesn't show that they're right.", "quantities": [{"quantity": "adsorption energy, in eV", "methods_and_checks": ["Plane-wave PAW DFT, with one adsorbate in a periodic slab's cell. A learned potential proposed the poses, r²SCAN+rVV10 relaxed the best, and the other functionals took its lowest structure, which they relaxed again on metals and left as it was elsewhere, so another form may be lower in them. Each value is for the lowest structure found in which the adsorbate stays whole, counted from the clean slab and the free adsorbate, and is negative for binding. A member that reacted in every start, or in effect in its lowest structure, is missing. Reactions weren't searched for and no barrier was calculated, so a member with no remark on a lower product may be only metastable too. Members can also differ in their cell, as each one's coverage shows, and unlike surfaces in their slab's thickness and in how fully they're ended."], "members": [{"member": "Si(100)-(2×1), with one H on each dimer atom", "note": "0.8 per nm²; In partly bonded to the surface's H at 2.24 Å; the search also met a lower product of a reaction, at -1.52 eV in r²SCAN+rVV10; its class is unchecked against measurements", "r²SCAN+rVV10": -0.5, "rev-vdW-DF2": -0.46, "RPBE-D3": -0.41, "HSE06-D3": -0.63, "ωB97M-V": -0.56}, {"member": "Si(110), with one H on each top Si atom", "note": "0.8 per nm²; In partly bonded to the surface's H at 2.39 Å; its class is unchecked against measurements", "r²SCAN+rVV10": -0.46, "rev-vdW-DF2": -0.44, "RPBE-D3": -0.42, "HSE06-D3": -0.57, "ωB97M-V": -0.51}, {"member": "Si(111), with one H on each top Si atom", "note": "0.9 per nm²; In partly bonded to the surface's H at 2.31 Å; its class is unchecked against measurements", "r²SCAN+rVV10": -0.4, "rev-vdW-DF2": -0.4, "RPBE-D3": -0.39, "HSE06-D3": -0.55, "ωB97M-V": -0.44}], "agreement": {"margin": 0.05, "all methods": {"on_each_member's_sign": {"agree": 3, "disagree": 0}, "on_each_pair's_order": {"agree": 0, "disagree": 0, "too_close_to_tell": 3}}, "rev-vdW-DF2 against r²SCAN+rVV10": {"on_each_member's_sign": {"agree": 3, "disagree": 0}, "on_each_pair's_order": {"agree": 1, "disagree": 0, "too_close_to_tell": 2}, "mean_difference": 0.02, "mean_absolute_difference_as_percent_of_the_mean_size": 4.4, "mean_absolute_difference_in_changes_between_members_as_percent_of_their_mean_size": 40.0}, "RPBE-D3 against r²SCAN+rVV10": {"on_each_member's_sign": {"agree": 3, "disagree": 0}, "on_each_pair's_order": {"agree": 0, "disagree": 0, "too_close_to_tell": 3}, "mean_difference": 0.0467, "mean_absolute_difference_as_percent_of_the_mean_size": 10.3, "mean_absolute_difference_in_changes_between_members_as_percent_of_their_mean_size": 80.0}, "HSE06-D3 against r²SCAN+rVV10": {"on_each_member's_sign": {"agree": 3, "disagree": 0}, "on_each_pair's_order": {"agree": 1, "disagree": 0, "too_close_to_tell": 2}, "mean_difference": -0.13, "mean_absolute_difference_as_percent_of_the_mean_size": 28.7, "mean_absolute_difference_in_changes_between_members_as_percent_of_their_mean_size": 40.0}, "ωB97M-V against r²SCAN+rVV10": {"on_each_member's_sign": {"agree": 3, "disagree": 0}, "on_each_pair's_order": {"agree": 2, "disagree": 0, "too_close_to_tell": 1}, "mean_difference": -0.05, "mean_absolute_difference_as_percent_of_the_mean_size": 11.0, "mean_absolute_difference_in_changes_between_members_as_percent_of_their_mean_size": 20.0}}}]}